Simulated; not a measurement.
{"formula": "La3LuZr4O14", "space_group": "R-3m", "property": "band gap", "method": {"name": "HSE06, without phonons or spin–orbit coupling, but for the values that name the coupling", "program": "dft", "known_error": "In our tests on crystals other than halides to which it gave 4 to 6 eV, HSE06 missed 14 measured band gaps by 0.4 eV on average, nearly always too narrow, and 28 edges of absorption by as much, either way."}, "notes": ["Coordinates of k are in the reciprocal axes of the conventional cell."], "structure": {"cell": {"a": 7.581, "c": 18.541}, "sites": [["La", "9d", 0.5, 0, 0.5], ["Lu", "3a", 0, 0, 0], ["Zr", "3b", 0, 0, 0.5], ["Zr", "9e", 0.5, 0, 0], ["O", "6c", 0, 0, 0.1171], ["O", "18h", 0.1393, 0.8607, 0.4447], ["O", "18h", 0.1408, 0.8592, 0.6931]], "relaxed_in": "r²SCAN", "starting_structure": "a guess, made by putting other elements into another crystal's structure, and relaxing or resizing it with learned potentials"}, "values": {"band_gap_eV": 5.11, "gap_type": "indirect", "valence_top_at": "zone-boundary point k = (0, 0.5, 1)", "conduction_bottom_at": "Γ", "least_direct_gap_eV": 5.14, "least_direct_gap_at": "Γ", "band_gap_with_spin_orbit_eV": 5.09}, "ground_state": {"method": "r²SCAN", "program": "dft", "energy_above_hull_meV_per_atom": 31, "band_gap_eV": 4.09, "magnetic_order": "none"}, "notes_on_the_results": {"notes": ["The gap with spin–orbit coupling is HSE06's, less the 0.02 eV that the coupling takes from the gap in r²SCAN on this structure."]}, "run_times": {"this_property": ["HSE06 single point with band energies (22 atoms, 16 k-points, bands at 2 k-points): 36 s on 16 vCPUs (Intel Xeon).", "r²SCAN+SOC single point with band energies (22 atoms, 3×3×3 k-mesh, with a search for the band edges over many further k-points): 9 s on 16 vCPUs (AMD EPYC).", "Together these used 12 vCPU-minutes.", "Of these, the runs added for a study of the band edges with spin–orbit coupling (methods run: r²SCAN+SOC) used 2.4 vCPU-minutes.", "A calculation may also rest on runs that weren't added for it."]}}